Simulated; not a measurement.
{"formula": "LaPdP", "space_group": "P6_3/mmc", "property": "Bader charges", "method": {"name": "r²SCAN, with Bader's analysis of the density", "program": "our DFT code", "known_error": "In our tests on over 100 crystals, our DFT code's and VASP's mean charges of an element differed by 0.01 e in the median, and by about 0.3 e at most, in perchlorates, where our DFT code's match a calculation with all the electrons."}, "notes": ["A Bader charge is not an oxidation state: in a salt it's usually smaller, and in an alloy it also counts how the atoms share the space.", "Our own script averages the atoms' charges, and gives any maximum of the density on a bond between two like atoms of a non-metal or metalloid to those atoms.", "Electrons between the atoms, as in an electride, count as an atom's unless the density has a maximum there.", "The remaining notes are on the crystal's structure and ground state.", "A crystal with this formula and space group has been made, but this one began from another, predicted structure, and needn't have the same arrangement of atoms."], "values": {"mean_charges_e": {"La": 1.67, "Pd": -0.6, "P": -1.06}, "mean_basin_volumes_Å3": {"La": 20.8, "Pd": 20.6, "P": 22.0}}, "structure": {"cell": {"a": 4.28, "c": 15.986}, "sites": [["La", "2a", 0, 0, 0], ["La", "2b", 0, 0, 0.25], ["Pd", "4f", "1/3", "2/3", 0.1276], ["P", "4f", "1/3", "2/3", 0.6222]], "relaxed_in": "r²SCAN", "starting_structure": "a guess, made by putting other elements into another crystal's structure, and relaxing or resizing it with learned potentials"}, "ground_state": {"method": "r²SCAN", "program": "our DFT code", "energy_above_hull_meV_per_atom": 0, "magnetic_order": "none"}, "run_times": {"this_property": ["Our DFT code, r²SCAN single point with Bader charges (12 atoms, 576 k-points): 39 s on 4 vCPUs (AMD EPYC)."]}}